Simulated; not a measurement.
{"formula": "GdO(IO3)", "space_group": "Pca2_1", "property": "Bader charges", "method": {"name": "r²SCAN+rVV10, with Bader's analysis of the density", "program": "our DFT code", "known_error": "In our tests on over 100 crystals, our DFT code's and VASP's mean charges of an element differed by 0.01 e in the median, and by about 0.3 e at most, in perchlorates, where our DFT code's match a calculation with all the electrons."}, "notes": ["Sites are numbered by element in the order of the structure's list, and are given only where an element's atoms differ by 0.05 e or more.", "A Bader charge is not an oxidation state: in a salt it's usually smaller, and in an alloy it also counts how the atoms share the space.", "Our own script averages the atoms' charges, and gives any maximum of the density on a bond between two like atoms of a non-metal or metalloid to those atoms.", "The values leave out spin–orbit coupling.", "The remaining notes are on the crystal's structure and ground state.", "The gap in r²SCAN+rVV10 is typically 20 to 30% too narrow, by our tests.", "r²SCAN+rVV10 can choose the wrong magnetic order, or give one to a crystal that really has none."], "structure": {"cell": {"a": 5.605, "b": 10.886, "c": 5.583}, "sites": [["Gd", "4a", 0.01, 0.1035, 0], ["I", "4a", 0.0042, 0.3625, 0.4934], ["O", "4a", 0.1357, 0.2202, 0.382], ["O", "4a", 0.1442, 0.7183, 0.2445], ["O", "4a", 0.244, 0.9907, 0.7498], ["O", "4a", 0.2524, 0.4365, 0.1579]], "relaxed_in": "r²SCAN+rVV10", "starting_structure": "a guess, made by putting other elements into another crystal's structure, and relaxing or resizing it with learned potentials"}, "values": {"mean_charges_e": {"Gd": 2.18, "I": 2.73, "O": -1.23}, "charges_of_unlike_sites_e": {"O1": -1.2, "O2": -1.2, "O3": -1.35, "O4": -1.15}, "mean_basin_volumes_Å3": {"Gd": 14.6, "I": 14.9, "O": 13.9}}, "ground_state": {"method": "r²SCAN+rVV10", "program": "our DFT code", "energy_above_hull_meV_per_atom": 0, "magnetic_order": "antiferromagnetic"}, "run_times": {"this_property": ["Our DFT code, r²SCAN+rVV10 single point with Bader charges (24 atoms, 144 k-points, spin-polarised): 2.6 min on 16 vCPUs (Intel Xeon)."]}}